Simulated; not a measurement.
{"subject": "a clean grain boundary", "material": "C (diamond)", "boundary": "Σ3 (111)[1-10] symmetric tilt boundary", "method": "Plane-wave PAW DFT in our DFT code, at 0 K, without vibrations or spin–orbit coupling. The cell is a periodic bicrystal of 20 atoms, with two equivalent boundaries about 10 Å apart. r²SCAN relaxed its atoms (to 0.01 eV/Å, from a shaken start in place of the program's test for saddles) and its third vector, with the other two held at r²SCAN's bulk lattice. The boundary's energy is the bicrystal's excess over the perfect crystal, on the same k-points in the plane. The work of separation is the energy to part one boundary into two faces in the same repeat, so it has no plastic work and no larger reconstruction. The faces are as the cut leaves them, and may keep part of the boundary. r²SCAN relaxed the faces on a coarser mesh, and their energy is on the bicrystal's. The values in HSE06 and PBEsol are single points on r²SCAN's structures, scaled evenly to each method's own bulk volume. The bicrystal's mesh has 64 k-points (48 in HSE06), a Gaussian smearing of 0.01 eV is extrapolated to none, and the smooth cutoff's middle is 450 eV in r²SCAN, 390 eV in HSE06 and 450 eV in PBEsol. The search for lower electronic states was on for these energies.", "search": "Potentials only proposed the structures. 844 trials, many with annealing, varied the grains' slide and the boundary's number of atoms, in repeats of up to 6 coincidence cells. Most ran on Tersoff's and Kumagai's potentials for silicon, scaled to this lattice, and the learned potential PET-MAD ranked the best. The first two searches, which were independent, ended on the same energy. No other form came close on the potential, and r²SCAN relaxed this one. The cut is the weakest that the potential found among 7 flat and wavy ones, with the two weakest compared in r²SCAN.", "lab_check": "Our energies of semiconductors' boundaries have no lab check, as we found no usable measurement in Si or Ge.", "our_tests": "These are of samples from all our crystals. Of 62 boundaries searched again, about three times as long and from other seeds, 4 fell by 3 to 5% in energy and no other by over 1%. In 30, grains 1.7 times as thick changed the energy by 1.3% on average (at most 6.5%), and the excess volume by 0.03 Å (10% of its mean). Relaxing 13 again, with no symmetry and the program's own tolerances and test for saddles, left 12 within 0.5%, while one grain of the other transformed. On six, VASP's r²SCAN was within 3% of our DFT code's in the work of separation, and in the energy within 4%, or 0.003 J/m² for a twin of 0.02.", "doubts": ["Its work of separation is an upper bound, as a larger repeat or a further search may find a weaker cut.", "Some of these results are doubtful; see the notes after them."], "geometry": {"relation": "The upper grain is the lower one turned by 180° about the boundary's normal.", "disorientation_deg": 60.0, "lower_grain's_directions": {"x": "[1-10]", "y": "[11-2]"}, "r²SCAN_lattice_constants_A": [3.56, 3.56, 3.56], "in_series": ["symmetric tilt about [1-10], at 109.5° (the tilt angle, which is 0° on (001))", "symmetric tilt about [11-2], at 180.0° (the tilt angle, which is 0° on (1-10))", "twist on (111), at 60.0° (the twist angle)", "the misorientation of the (111) twin, on other planes through [1-10], at 0.0° (the plane's inclination to (111))"]}, "boundary_energy_J_m2": {"r²SCAN": 0.123, "HSE06": 0.121, "PBEsol": 0.098}, "work_of_separation_J_m2": {"r²SCAN": 9.34, "HSE06": 10.58, "PBEsol": 11.2}, "agreement": "The methods agree on the sign of the boundary's energy, and span 20% of r²SCAN's value. The methods agree on the sign of the work of separation, and span 20% of r²SCAN's value.", "in_the_RPA": {"method": "The RPA on r²SCAN's orbitals, structure and lattice, with a screening cutoff of 400 eV, beside r²SCAN on the same coarse mesh. Its convergence wasn't tested.", "mesh": [6, 6, 1], "boundary_energy_J_m2": {"RPA": 0.138, "r²SCAN": 0.125}}, "r²SCAN_plain_faces": {"about": "r²SCAN relaxed the perfect crystal's slab, 14 Å thick or more and in its smallest repeat, at the flat cut on this plane that the potential found weakest. Where the grains' planes differ, it's the mean of their two slabs. The work to those faces is the work of that cleaving less the boundary's energy.", "work_of_cleaving_the_perfect_crystal_J_m2": 9.86, "work_of_separation_to_those_faces_J_m2": 9.74}, "r²SCAN_form": {"about": "A bond joins atoms within 1.93 Å. An atom is disturbed if its nearest shells, of twelve or more atoms, lie, as a root mean square, over a tenth of the shortest bond from their places in either grain. A hole's radius is the distance from its middle to the nearest nucleus. Counts are for one boundary.", "excess_volume_A3_per_A2": 0.03, "repeat_in_coincidence_cells": 1, "repeat's_area_A2": 5.5, "the_boundary's_plane_is": "a mirror", "disturbed_atoms_per_nm2": 36.4, "net_bonds_missing_per_nm2": 0.0, "bonds_cut_in_separation_per_nm2": 18.2, "shortest_distances_A": {"bicrystal": {"C–C": 1.54}, "bulk": {"C–C": 1.54}}, "roomiest_hole's_radius_A": {"bicrystal": 1.65, "bulk": 1.54}}, "r²SCAN_sites": {"about": "The 2 most disturbed of the boundary's unlike sites, and then the bulk's.", "columns": ["element", "height_over_the_boundary_A", "in_each_repeat", "bonds", "shortest_bond_A", "mean_bond_A", "voronoi_volume_A3", "bader_charge_e"], "rows": [["C", 0.78, 2, 4, 1.54, 1.55, 5.8, -0.01], ["C", 1.3, 2, 4, 1.54, 1.54, 5.6, 0.01], ["C", "bulk", null, 4, 1.54, 1.54, 5.6, 0.0]]}, "band_edges_eV": {"about": "The bicrystal's levels are of its sampled k-points alone, which can miss their extremes by tenths of an eV, and a level within about 0.05 eV of an edge can't be told from it. The grains' edges are the perfect crystal's, aligned by the potentials at the atoms in their middles, and where the grains differ, the edge nearer to midgap is taken, and their offset alone narrows the cell's gap. A level beyond its edge, or a gap wider than the crystal's, comes from that sampling or the thin grains, and means only that no level was found in the gap there.", "r²SCAN": {"gap": 4.56, "the_perfect_crystal's_gap": 4.36, "highest_filled_level_over_the_valence_edge": 0.05, "lowest_empty_level_over_the_conduction_edge": 0.25}, "HSE06": {"gap": 5.83, "the_perfect_crystal's_gap": 5.36, "highest_filled_level_over_the_valence_edge": 0.06, "lowest_empty_level_over_the_conduction_edge": 0.53}, "PBEsol": {"gap": 4.23, "the_perfect_crystal's_gap": 4.03, "highest_filled_level_over_the_valence_edge": 0.05, "lowest_empty_level_over_the_conduction_edge": 0.25}}, "r²SCAN_structure": {"about": "The relaxed bicrystal, in Cartesian Å. One boundary lies at z = 10.30, and the other at about 0.", "cell": [[2.517, 0.0, 0.0], [1.259, 2.18, 0.0], [0.0, 0.0, 20.609]], "atoms": ["C 1.89 1.82 0.78", "C 0.63 1.09 1.30", "C 0.63 1.09 2.84", "C 1.89 0.36 3.35", "C 1.89 0.36 4.90", "C 1.89 1.82 5.41", "C 1.89 1.82 6.95", "C 0.63 1.09 7.46", "C 0.63 1.09 9.00", "C 1.89 0.36 9.52", "C 1.89 0.36 11.09", "C 0.63 1.09 11.60", "C 0.63 1.09 13.14", "C 1.89 1.82 13.66", "C 1.89 1.82 15.20", "C 1.89 0.36 15.71", "C 1.89 0.36 17.26", "C 0.63 1.09 17.77", "C 0.63 1.09 19.31", "C 1.89 1.82 19.83"]}, "notes_on_the_results": {"doubts": ["In its relaxed cleaved cell, one layer has come away from a face as a graphene sheet, and the work of separation includes that change.", "On average its cut runs about 2 Å to one side of the boundary's plane, so one face may keep most or all of the boundary.", "In r²SCAN, HSE06 and PBEsol the cleaved cell is spin-polarised."]}, "run_times": ["search for the boundary's low forms, on Tersoff's potential for silicon (in LAMMPS) and the learned potential PET-MAD: 360 s on 16 vCPUs (Intel Xeon).", "search for the boundary's low forms, on Kumagai's potential for silicon (in LAMMPS) and the learned potential PET-MAD: 273 s on 16 vCPUs (AMD EPYC).", "r²SCAN relaxation of the bulk, in our DFT code (2 atoms): 4 s on 16 vCPUs (AMD EPYC).", "r²SCAN relaxation of one form of the boundary, with single points of it and of the perfect crystal, in our DFT code (20 atoms): 10 s on 8 vCPUs (AMD EPYC).", "r²SCAN single points of the bicrystal and the perfect crystal, in our DFT code (20 atoms): 12 s on 8 vCPUs (AMD EPYC).", "search for the weakest cut, on the learned potential PET-MAD (20 atoms): 19 s on 16 vCPUs (AMD EPYC).", "r²SCAN relaxation and single point of the cleaved cell, in our DFT code, 3 runs (14 to 20 atoms): 44 to 137 s each on 8 vCPUs (AMD EPYC).", "HSE06 relaxation of the bulk, in our DFT code (2 atoms): 16 s on 16 vCPUs (AMD EPYC).", "HSE06 single points of the bicrystal and the perfect crystal, in our DFT code (20 atoms): 14 s on one H100.", "HSE06 single point of the cleaved cell, in our DFT code (20 atoms): 12 s on one H100.", "PBEsol relaxation of the bulk, in our DFT code (2 atoms): 5 s on 16 vCPUs (AMD EPYC).", "PBEsol single points of the bicrystal and the perfect crystal, in our DFT code (20 atoms): 8 s on 8 vCPUs (AMD EPYC).", "PBEsol single point of the cleaved cell, in our DFT code (20 atoms): 29 s on 8 vCPUs (AMD EPYC).", "search for the perfect crystal's weakest flat cut, on the learned potential PET-MAD (14 atoms): 14 s on 8 vCPUs (AMD EPYC).", "r²SCAN and RPA single points of the bicrystal and the perfect crystal, in our DFT code (20 atoms): 21 s on one H100."]}